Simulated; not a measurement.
{"series": "Competing phases: perovskite SrTiO₃ with 1 Na for Sr and 1 M for Ti in 8 formula units, with its cations in a quasi-random order, stress-free", "what_changes": "M", "about": "These values are gathered from the members' own records, and the series may have further members that aren't given here. A pair of members is compared in the methods that have both. The methods disagree on it if two put it in opposite orders, each by more than any stated margin, and it's otherwise too close to tell if one is within that margin. Signs are counted likewise. A percentage is null where the mean size is within the margin. Agreement between methods doesn't show that they're right.", "quantities": [{"quantity": "its energy over the compounds into which it could split, in meV per formula unit", "methods_and_checks": ["DFT in VASP at 0 K, in small ordered cells, from structures that the learned potential PET-MAD proposed. Each functional has its own relaxations, but for HSE06, which is on the r²SCAN+rVV10 structures. For such cells it has no check against measurements. A doped cell is one arrangement in one shape of cell, either of which can decide the sign of a change."], "members": [{"member": "Nb", "r²SCAN+rVV10": 38.2, "PBEsol": 24.4, "LDA": 32.0, "HSE06": 29.8}, {"member": "Ta", "r²SCAN+rVV10": 42.2, "PBEsol": 29.2, "LDA": 38.8, "HSE06": 31.6}], "agreement": {"margin": 1.5, "all methods": {"on_each_member's_sign": {"agree": 2, "disagree": 0}, "on_each_pair's_order": {"agree": 1, "disagree": 0}}, "PBEsol against r²SCAN+rVV10": {"on_each_member's_sign": {"agree": 2, "disagree": 0}, "on_each_pair's_order": {"agree": 1, "disagree": 0}, "mean_difference": -13.4, "mean_absolute_difference_as_percent_of_the_mean_size": 33.3, "mean_absolute_difference_in_changes_between_members_as_percent_of_their_mean_size": 20.0}, "LDA against r²SCAN+rVV10": {"on_each_member's_sign": {"agree": 2, "disagree": 0}, "on_each_pair's_order": {"agree": 1, "disagree": 0}, "mean_difference": -4.8, "mean_absolute_difference_as_percent_of_the_mean_size": 11.9, "mean_absolute_difference_in_changes_between_members_as_percent_of_their_mean_size": 70.0}, "HSE06 against r²SCAN+rVV10": {"on_each_member's_sign": {"agree": 2, "disagree": 0}, "on_each_pair's_order": {"agree": 1, "disagree": 0}, "mean_difference": -9.5, "mean_absolute_difference_as_percent_of_the_mean_size": 23.6, "mean_absolute_difference_in_changes_between_members_as_percent_of_their_mean_size": 55.0}}}]}